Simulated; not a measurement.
{"formula": "FrSnSbTe3", "space_group": "P2_1/m", "property": "orbital make-up of the electronic states", "method": {"name": "r²SCAN+rVV10, with Löwdin's projections of the states", "program": "our DFT code", "known_error": "In our tests on 61 crystals, our DFT code and VASP agreed within 0.05 eV on a centre and 1 point on a share nine times in ten, but another choice of orbitals often changes a share by 10 to 60% of itself, and typically moves a centre by 0.1 eV, or by 0.3 for an early metal's d and 0.7 for a metal's p."}, "notes": ["Our DFT code projects the states on free atoms' orbitals, made orthogonal by Löwdin's method, and our own script averages over energy, so counts and shares are approximate.", "A shell's centre is the mean energy of the middle 80% of its filled states, over all its element's atoms, and its marks are the means around their 10% and 90% points. Its count includes its share of the bonds, so a formally empty shell has one too.", "Energies are from the valence-band top, and states are counted down to −17 eV. A shell may have gaps between its marks, so its centre is a mean and needn't be a level. Weight in a distant band can pull a mark far out, and the centre too.", "The shares of the highest filled and the lowest empty state are means over any states that are degenerate with them. Those within 0.3 eV can differ, since a flatter band nearby can outweigh that state.", "The rest of the states lies in shells that aren't named, such as most elements' outer s, or in no orbital, as between the atoms. Most metals' empty p shells aren't projected on, so their neighbours' counts and shares take in part of that weight.", "These states are calculated without spin–orbit coupling, which would split Sb 5p, Sn 5p and Te 5p.", "The remaining notes are on the crystal's structure and ground state.", "Nearly all the compounds of Fr from which the hull is built are copies of like elements' compounds, so a missing competing phase is likelier than usual.", "Without spin–orbit coupling, a narrow gap in r²SCAN+rVV10 of a compound of Sb, Te, Hg or Tl can be too wide as well as too narrow.", "With spin–orbit coupling a gap in r²SCAN+rVV10 is usually too narrow, so it needn't be nearer the real one than the gap without."], "values": {"filled_shells": {"Sn 5s": {"electrons_per_atom": 1.7, "centre_eV": -6.53, "lower_mark_eV": -10.3, "upper_mark_eV": -1.2}, "Sn 5p": {"electrons_per_atom": 2.2, "centre_eV": null, "lower_mark_eV": null, "upper_mark_eV": -1.2}, "Sb 5s": {"electrons_per_atom": 2.0, "centre_eV": -8.62, "lower_mark_eV": -12.3, "upper_mark_eV": -1.0}, "Sb 5p": {"electrons_per_atom": 2.6, "centre_eV": null, "lower_mark_eV": null, "upper_mark_eV": -2.3}, "Te 5s": {"electrons_per_atom": 1.8, "centre_eV": -10.93, "lower_mark_eV": -12.1, "upper_mark_eV": -7.3}, "Te 5p": {"electrons_per_atom": 4.5, "centre_eV": -2.28, "lower_mark_eV": -5.2, "upper_mark_eV": -0.8}}, "shares_within_0.3_eV_of_the_valence_band_top_percent": {"Te 5p": 62, "Sn 5s": 19, "Sn 5p": 10, "Sb 5s": 3, "Sb 5p": 1, "Te 5s": 1, "the rest": 4}, "shares_within_0.3_eV_of_the_conduction_band_bottom_percent": {"Sb 5p": 31, "Sn 5p": 23, "Te 5p": 23, "Te 5s": 8, "Sn 5s": 5, "the rest": 9}, "shares_of_the_highest_filled_state_percent": {"Te 5p": 58, "Sn 5s": 20, "Sn 5p": 14, "Sb 5s": 2, "Te 5s": 1, "Sb 5p": 1, "the rest": 4}, "shares_of_the_lowest_empty_state_percent": {"Sn 5p": 33, "Sb 5p": 21, "Te 5s": 13, "Te 5p": 12, "Sn 5s": 8, "the rest": 13}}, "structure": {"cell": {"a": 9.871, "b": 4.396, "c": 12.185, "beta": 112.85}, "sites": [["Fr", "2e", 0.2243, 0.25, 0.2717], ["Sn", "2e", 0.1268, 0.25, 0.5525], ["Sb", "2e", 0.6302, 0.25, 0.1524], ["Te", "2e", 0.1318, 0.25, 0.789], ["Te", "2e", 0.603, 0.25, 0.9036], ["Te", "2e", 0.6595, 0.25, 0.4229]], "relaxed_in": "r²SCAN+rVV10", "starting_structure": "a guess, made by putting other elements into another crystal's structure, with its cell estimated from like compounds, by learned potentials and a fit to DFT's volumes"}, "ground_state": {"method": "r²SCAN+rVV10", "program": "our DFT code", "energy_above_hull_meV_per_atom": 4, "magnetic_order": "none"}, "notes_on_the_results": {"notes": ["Part of Sn 5p lies far down, among the s bands, which pull its lower mark down to −10.0 eV, and can pull its centre too, which comes out at −3.47 eV, so neither is given as a value.", "Part of Sb 5p lies far down, among the s bands, which pull its lower mark down to −9.4 eV, and can pull its centre too, which comes out at −4.01 eV, so neither is given as a value."]}, "run_times": {"this_property": ["Our DFT code, r²SCAN+rVV10 single point with density of states (12 atoms, 84 k-points, 390-point k-mesh for the density of states): 47 s on 16 vCPUs (AMD EPYC)."]}}